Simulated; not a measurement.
{"property": "nucleation of a metal on a surface: a small cluster, flat against heaped", "metal": "Ti", "atoms": 3, "substrate": "Al(111)", "series": ["Ti clusters on Al(111), by the number of atoms", "Clusters of 3 atoms on Al(111), by the metal", "Clusters of 3 Ti atoms, by the substrate"], "slab": "The slab was cut from the bulk crystal, and its lowest 32 atoms are held. Its cell has 64 atoms.", "method": "Plane-wave PAW DFT, with a dipole correction, a 3×3 k-mesh and 0.15 eV of Gaussian smearing, from which the energies are extrapolated to none. r²SCAN+rVV10 (cutoff 450 eV) chose the structures. RPBE (420 eV) and PBEsol (420 eV) relaxed those again wherever they give a value, with no wider search. Each of these has its own lattice constant. In the DFT code each final energy had a search for lower electronic states with collinear spins, which doesn't try every magnetic order. There is no spin–orbit, zero-point or thermal term, and no vibrations were calculated. The free atom is in each method's lowest state, which needn't be the real atom's.", "search": "The learned potentials PET-MAD-S v1.6.0 and PET-OMat-S v1.0.0 (with D3) relaxed 200 random, grown and altered starts, and any that split or came within 4.3 Å of its periodic image was dropped. r²SCAN+rVV10 at 450 eV on a 2×2 k-mesh shifted off Γ began to relax 2 of their low structures, and went on with 1, of which 1 had the full settings. A potential also chose some of the relaxations' steps, but every structure here ends on DFT's own forces (at most 0.06 eV/Å, or 0.08 in the other relaxed methods).", "definitions": "A cluster is heaped if an atom sits on top of others, or stands over 1.2 Å above one and clearly further from the slab, so an upright one counts. Any other is called flat, and can be tilted, puckered or even three-dimensional. Either may be a saddle. One under which a bond of the slab has parted counts apart, as reacted. Reactions, alloying and defects weren't searched for. But for their difference, the energies are of the lower of flat and heaped, and a positive binding is a gain.", "known_errors": "This method missed our own marks against measurements. In r²SCAN+rVV10, dimers' binding on metals had a median error of 47% (0.09 eV; always guessing the measured median gives 34%), too strong in 6 of 14, with the right sign in 10 of 11 changes over 0.1 eV. Lone atoms' binding, nearly all on metals, had a median error of 26% (0.53 eV; always guessing the measured median gives 15%), too strong in 21 of 26, with the right sign in 48 of 62 changes over 0.1 eV. Whether the flat cluster of six is the lower gave the observed wetting in 50 of 59 pairs, and wrongly said 'wets' in 9 and 'does not wet' in 0, while guessing that metals alone are wetted gets 50. No nitride, silica or passivated face was among these. A search of twice the effort from another seed, on 25 random pairs of this sort, ended over 0.1 eV lower for 8 of 129 structures and as much higher for 1 (by at most 1.2 eV, or 11% of that one's binding against free atoms). It found 6 forms that the first hadn't, and missed 3. With a denser mesh (and a metal one layer thicker) or a wider sheet, the binding per atom of 12 clusters of four against free atoms moved by at most 0.09 eV (2%). Heaped less flat moved by at most 0.11 eV (10% of its mean size), but for one case whose new search missed the lowest heap, by 2.0 eV.", "energies_eV": {"binding per atom, against lone adatoms": {"r²SCAN+rVV10": 0.84, "RPBE": 0.9, "PBEsol": 1.03}, "binding of the last atom, against a lone adatom": {"r²SCAN+rVV10": 1.63, "PBEsol": 1.7}, "energy per atom over the bulk metal": {"r²SCAN+rVV10": 1.08, "RPBE": 0.95, "PBEsol": 1.08}, "binding per atom, against free atoms": {"r²SCAN+rVV10": 3.79, "RPBE": 3.87, "PBEsol": 4.74}}, "agreement_on_the_sign": {"binding per atom, against lone adatoms": "all 3 methods agree"}, "changes_of_form": ["The methods' values for the flat cluster are of unlike magnetic states, whose atoms' moments sum to 3.6 μB in r²SCAN+rVV10, 2.2 μB in RPBE and 0.3 μB in PBEsol."], "forms_not_found": {"heaped": "The potentials' search gave no heaped structure, so DFT tried none."}, "structures_in_r²SCAN+rVV10": {"surface_cell_ang": [[11.28, 0.0], [5.64, 9.77]], "flat": {"shape": "planar", "raised_atoms": 0, "distances_between_neighbours_ang": [2.55, 2.56, 2.56], "each_atom's_nearest_in_the_slab_ang": ["Al 2.64, Al 2.68, Al 2.86, Al 2.89", "Al 2.64, Al 2.68, Al 2.86, Al 2.89", "Al 2.64, Al 2.68, Al 2.87, Al 2.89"], "heights_over_the_clean_slab's_highest_atom_but_H_ang": [2.01, 2.01, 2.01], "largest_move_of_a_slab_atom_but_H_ang": 0.4, "atoms'_Hirshfeld_moments_muB": [1.2, 1.2, 1.2], "moment_of_the_cell_muB": 3.8, "work_function_eV": 3.5, "binding_within_the_cluster_lifted_off_and_frozen_eV": 3.45, "binding_of_that_frozen_cluster_to_the_slab_eV": 7.93, "distance_to_its_periodic_image_ang": 9.1, "atoms_from_its_middle_ang": ["Ti -0.72 1.29 0.00", "Ti 1.48 -0.02 0.00", "Ti -0.75 -1.27 0.00"], "nearest_slab_atoms_ang": ["Al -1.47 2.55 -2.19", "Al 2.95 0.00 -2.19", "Al -1.48 -2.55 -2.19", "Al 0.00 0.00 -2.23", "Al 1.37 -2.38 -1.62", "Al 1.38 2.38 -1.62", "Al -2.75 0.00 -1.62"]}}, "lone_adatom": {"binding_against_the_free_atom_eV": {"r²SCAN+rVV10": 2.95, "RPBE": 2.97, "PBEsol": 3.71}, "in_r²SCAN+rVV10": {"each_atom's_nearest_in_the_slab_ang": ["Al 2.59, Al 2.59, Al 2.79"], "heights_over_the_clean_slab's_highest_atom_but_H_ang": [1.94], "largest_move_of_a_slab_atom_but_H_ang": 0.24, "atoms'_Hirshfeld_moments_muB": [2.0], "moment_of_the_cell_muB": 1.9, "work_function_eV": 3.5}}, "free_atom's_unpaired_electrons": {"r²SCAN+rVV10": 4.0, "RPBE": 3.7, "PBEsol": 4.0}, "bulk_metal_cohesive_energy_eV": {"r²SCAN+rVV10": 4.87, "RPBE": 4.81, "PBEsol": 5.82}, "clean_slab_in_r²SCAN+rVV10": {"work_function_eV": 4.14}, "other_runs": "Those of the lone adatom, the clean slab and the other references are in this pair's record of two atoms, and each smaller cluster's in its own.", "run_times": ["search for a cluster's structures on the learned potential PET-MAD-S v1.6.0 (67 atoms): 431 s on 8 vCPUs (Intel Xeon).", "search for a cluster's structures on the learned potential PET-OMat-S v1.0.0 (67 atoms): 285 s on 8 vCPUs (Intel Xeon).", "r²SCAN+rVV10 points of a first look at a cluster (first steps chosen on PET-MAD-S v1.6.0, corrected to them), in the DFT code (67 atoms): 96 s on 8 vCPUs (AMD EPYC 9755).", "r²SCAN+rVV10 points of a first look at a cluster (first steps chosen on PET-OMat-S v1.0.0, corrected to them), in the DFT code (67 atoms): 99 s on 8 vCPUs (Intel Xeon).", "r²SCAN+rVV10 points that relax a cluster, with the search for lower states (first steps chosen on PET-MAD-S v1.6.0, corrected to them), in the DFT code (67 atoms): 398 s on 16 vCPUs (Intel Xeon 6975P-C).", "RPBE points that relax a cluster, with the search for lower states (first steps chosen on PET-MAD-S v1.6.0, corrected to them), in the DFT code (67 atoms): 257 s on 16 vCPUs (AMD EPYC).", "PBEsol points that relax a cluster, with the search for lower states (first steps chosen on PET-MAD-S v1.6.0, corrected to them), in the DFT code (67 atoms): 532 s on 16 vCPUs (AMD EPYC).", "r²SCAN+rVV10 single points of a cluster lifted off its slab, with the search for lower states, in the DFT code (3 atoms): 894 s on 8 vCPUs (AMD EPYC)."]}